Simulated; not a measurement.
{"property": "segregation of a dopant, solute or vacancy to a planar fault", "host": "ZnO", "host_structure": "wurtzite", "fault": "prismatic stacking fault on (1 1 -2 0), with a shift of 1/2[1 -1 0 1]", "guest": "Co on a site of Zn, neutral", "series": ["Guests on sites of Zn at the prismatic stacking fault on (1 1 -2 0), with a shift of 1/2[1 -1 0 1] in wurtzite ZnO"], "definition": "A segregation energy is that of the cell with the guest at a site, less that with it at the reference, 12.2 Å from the fault's middle. A negative one means that the fault binds the guest. The record is for this charge alone, which needn't be the stable one.", "method": "r²SCAN, with plane waves and PAW, in a fixed periodic cell of 240 sites, in which the faults lie 24 Å apart and the guest 10.4 Å from its images. The learned potential PET-MAD, which knows no charge, relaxed 24 starts, with the guest or its neighbours pushed off each site. r²SCAN relaxed every atom, from each ideal site, shaken and without symmetry. The plane waves faded out smoothly about a cutoff of 540 eV, with Gaussian smearing of 0.01 eV, and energies are taken to zero width. The k-mesh was 2×2×1, shifted off Γ. The DFT code's search for lower electronic states ran on each final structure, and included magnetic ones. HSE06 and PBEsol repeated the main sites as single points on r²SCAN's structures, at 510 and 510 eV. The structures were scaled by 0.999 for PBEsol, which brings the pure host to that functional's own volume. There is no spin–orbit coupling, and no vibration or temperature. Neighbours are listed out to 2.40 Å, or to 1.22 times the nearest one's distance if that is more.", "known_errors": "No segregation energy has been checked against a measurement. Wider or longer cells moved ten guests' energies by 0.003 eV (3%) on average, and at most by 0.019. A search with about three times the starts, and harder shakes, changed one of 32 cases drawn at random by over 0.01 eV: an interstitial H, by 0.08. None of those guests had a lone pair.", "segregation_energy_on_the_site_nearest_the_fault's_middle_eV": {"r2SCAN": -0.033, "HSE06": -0.013, "PBEsol": -0.062}, "agreement": "The methods agree on the sign. They span 0.049, or 136% of their mean size.", "sites": [{"height_ang": 0.93, "segregation_energy_eV": {"r2SCAN": -0.033, "HSE06": -0.013, "PBEsol": -0.062}, "r2SCAN": {"without_the_guest": {"neighbours_ang": "1 O at 1.932, 1 O at 1.970, 1 O at 1.975, 1 O at 2.062", "bader_charge_e": 1.28}, "neighbours_ang": "1 O at 1.942, 2 O at 1.975, 1 O at 2.039", "move_off_the_site_ang": 0.03, "bader_charge_e": 1.27, "moment_muB": 2.6, "gap_on_a_mesh_that_misses_the_band_edges_eV": 0.88}}, {"height_ang": 2.52, "segregation_energy_eV": {"r2SCAN": 0.0, "HSE06": 0.001, "PBEsol": -0.007}, "r2SCAN": {"without_the_guest": {"neighbours_ang": "1 O at 1.936, 1 O at 1.971, 2 O at 1.976", "bader_charge_e": 1.3}, "neighbours_ang": "1 O at 1.937, 1 O at 1.972, 1 O at 1.980, 1 O at 1.985", "move_off_the_site_ang": 0.01, "bader_charge_e": 1.28, "moment_muB": 2.61, "gap_on_a_mesh_that_misses_the_band_edges_eV": 0.79}}, {"height_ang": 4.15, "segregation_energy_eV": {"r2SCAN": 0.0}, "r2SCAN": {"without_the_guest": {"neighbours_ang": "2 O at 1.970, 2 O at 1.975", "bader_charge_e": 1.29}, "neighbours_ang": "2 O at 1.973, 1 O at 1.977, 1 O at 1.983", "move_off_the_site_ang": 0.01, "bader_charge_e": 1.28, "moment_muB": 2.61, "gap_on_a_mesh_that_misses_the_band_edges_eV": 0.9}}, {"height_ang": -5.77, "segregation_energy_eV": {"r2SCAN": 0.0}, "r2SCAN": {"without_the_guest": {"neighbours_ang": "3 O at 1.970, 1 O at 1.979", "bader_charge_e": 1.29}, "neighbours_ang": "3 O at 1.973, 1 O at 1.986", "move_off_the_site_ang": 0.01, "bader_charge_e": 1.28, "moment_muB": 2.61, "gap_on_a_mesh_that_misses_the_band_edges_eV": 0.89}}, {"height_ang": 10.62, "segregation_energy_eV": {"r2SCAN": 0.0}, "r2SCAN": {"without_the_guest": {"neighbours_ang": "3 O at 1.971, 1 O at 1.979", "bader_charge_e": 1.29}, "neighbours_ang": "3 O at 1.973, 1 O at 1.985", "move_off_the_site_ang": 0.01, "bader_charge_e": 1.28, "moment_muB": 2.61, "gap_on_a_mesh_that_misses_the_band_edges_eV": 0.9}}, {"height_ang": 12.24, "role": "the reference", "stands_at_eV": 0.0, "r2SCAN": {"without_the_guest": {"neighbours_ang": "3 O at 1.971, 1 O at 1.979", "bader_charge_e": 1.29}, "neighbours_ang": "3 O at 1.973, 1 O at 1.985", "move_off_the_site_ang": 0.01, "bader_charge_e": 1.28, "moment_muB": 2.61, "gap_on_a_mesh_that_misses_the_band_edges_eV": 0.9}}], "relaxation_volume_at_the_reference_from_the_cell's_pressure_r2SCAN_ang3": 0.0, "clean_fault_r2SCAN": {"energy_mJ_per_m2": 522, "expansion_along_the_normal_ang": 0.215, "volume_for_each_site_ang3": 11.92}, "perfect_crystal_r2SCAN": {"space_group": "P6_3mc (186)", "unstrained_cell_to_which_the_indices_refer": {"a_ang": 3.236, "b_ang": 3.236, "c_ang": 5.212, "alpha": 90.0, "beta": 90.0, "gamma": 120.0}, "bulk_modulus_at_fixed_shape_and_sites_GPa": 150, "unstrained_gap_eV": 1.26}, "structures_r2SCAN": {"about": "The atoms are those nearest the guest, in Å from it, with z along the fault's normal.", "cell_ang": [[10.423, 0.0, 0.0], [0.0, 11.208, 0.0], [-2.606, 0.0, 24.482]], "at_a_height_of_0.93_ang": ["Co 0.000 0.000 0.000", "O 0.588 0.921 1.606", "O -1.971 0.066 -0.003", "O 0.622 0.038 -1.876", "O 0.639 -1.936 -0.016", "Zn -0.013 -1.914 -1.883", "Zn 2.565 0.938 1.584", "Zn 2.593 0.022 -1.879", "Zn -0.031 2.787 1.583", "Zn -2.610 0.037 -1.872", "Zn -2.632 0.944 1.590", "Zn -0.043 -0.015 3.220", "Zn -0.025 -2.809 1.583", "O 3.228 0.055 -0.007", "Zn -2.615 -1.896 0.005", "Zn 2.610 -1.912 -0.003", "O -1.983 -1.930 -1.867", "Zn -0.026 0.937 -3.463"], "at_the_reference": ["Co 0.000 0.000 0.000", "O 0.623 0.936 1.622", "O 0.623 0.936 -1.622", "O 0.623 -1.872 0.000", "O -1.985 0.000 0.000", "Zn 2.600 0.935 1.619", "Zn 2.600 0.935 -1.619", "Zn 2.600 -1.869 0.000", "Zn -2.610 0.934 1.617", "Zn -2.610 0.934 -1.617", "Zn -2.610 -1.867 0.000", "O 3.226 0.000 0.000", "Zn -0.006 -0.001 -3.236", "Zn -0.006 -2.803 -1.618", "Zn -0.006 2.802 -1.618", "Zn -0.006 -2.803 1.618", "Zn -0.006 -0.001 3.236", "Zn -0.006 2.802 1.618"]}, "run_times": ["r²SCAN relaxation of the perfect crystal, in the DFT code (4 atoms): 13 s on 8 vCPUs (AMD EPYC).", "a search of a boundary's structures on the learned potential PET-MAD (60 atoms): 88 s on 16 vCPUs (AMD EPYC).", "r²SCAN relaxation of a fault, with single points of it and of the perfect crystal, in the DFT code (60 atoms): 965 s on 16 vCPUs (Intel Xeon).", "a search of a guest's sites and forms on the learned potential PET-MAD (240 atoms): 160 s on 16 vCPUs (AMD EPYC).", "r²SCAN runs of the wide cell without a guest, in the DFT code, 2 runs (240 atoms): 33 to 194 s each on 16 vCPUs (AMD EPYC, Intel Xeon).", "r²SCAN relaxation and single point of a guest at one site, in the DFT code, 6 runs (240 atoms): 734 to 2,472 s each on 16 vCPUs (AMD EPYC, Intel Xeon).", "HSE06 single points on r²SCAN's structures, in the DFT code (240 atoms): 154 s on one H100.", "PBEsol search for the perfect crystal's volume, in the DFT code (4 atoms): 4 s on 8 vCPUs (AMD EPYC).", "PBEsol single points on r²SCAN's structures, in the DFT code, 3 runs (240 atoms): 585 to 1,007 s each on 16 vCPUs (Intel Xeon, Intel Xeon 6975P-C)."]}